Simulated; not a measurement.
{"material": "P-6m2 ZrTe(11-20) on P-1 Bi₄O₇(010)", "family": "metals on semiconductors and insulators", "design": {"substrate": "Bi4O7", "film": "ZrTe", "fit": 1}, "method": "One abrupt interface between two stoichiometric slabs in vacuum, at 0 K, with the film strained to the substrate. Indices are on the axes of each space group's standard setting. Each crystal was relaxed beforehand in r²SCAN+rVV10 in VASP. The learned potential PET-MAD ranked its faces and endings, and with D3 chose the arrangement, and but for magnetic metals and some other magnets set the film's thinning and inner displacements and each slab's far face, which DFT holds as they are. r²SCAN+rVV10 in our DFT code (PAW, 480 eV, dipole correction) relaxed up to 6 Å on each side of the interface, and the same atoms of each slab alone, for up to three pairs of endings. The values are those of the pair with the highest work of separation less the cost of its two cuts, which is the potential's less what the bare slabs gain in DFT. Band edges are those of the unstrained bulk crystals in HSE06, plus any spin–orbit shift from r²SCAN in VASP, lined up by the atoms' potentials in each slab's middle, and followed to the interface along any field there.", "check_against_measurements": {"summary": "The barriers were compared with published measurements on 249 pairs, whatever face was measured and with a pair's two barriers related by its measured gap, and were 0.45 eV off for electrons and 0.53 for holes (root mean square), with the largest misses on wide gaps. Their differences between two substrates under one metal beat predicting none, though for electrons only narrowly without the gaps of over 5 eV, but those between two metals on one substrate didn't: they were 0.44 eV off against 0.38, though 70% of those measured at 0.2 eV or more had the right sign. The works were compared with those of 62 pairs, mostly from liquid drops on ceramics or glass and then raised by 28% (the median by which the solid metals' calculated surface energies exceed their liquids' measured surface tensions), and were 0.76 J/m² too high on average, most of all on nitrides, SiC and diamond, and their differences were worse than predicting none (1.04 against 0.54 J/m²). The dipole is unchecked. Where two metals' barriers were calculated to differ by 0.65 eV or more, the measured difference was typically a third of that, so a ranking of metals is the calculation's, and may not hold in real contacts. The 25 electron barriers that were calculated at 0.6 eV or less, with 1.5 eV or more for holes, were 0.5 eV too low on average. About a fifth of the library was added after this comparison: most of its magnets, ordered alloys and semimetals, every crystal of over 24 atoms, and those with Pr, Nd or a noble gas. Eleven electron barriers with those metals, seven of them Cr's, were then 0.77 eV off, or 0.43 without Cr on BN, which was 2.2 eV too low. Three more were stopped unfinished.", "properties": {"electron barrier": {"bar": "missed, with an error in a change of substrate of 0.63 eV, against a bar of 0.40 and 1.31 for predicting no change", "least_change_taken_as_resolved": "0.65 eV"}, "hole barrier": {"bar": "missed, with an error in a change of substrate of 0.80 eV, against a bar of 0.40 and 1.71 for predicting no change", "least_change_taken_as_resolved": "0.8 eV"}}, "failed": {"a barrier's change between two metals on one substrate": "an error of 0.44 eV, against a bar of 0.40 and 0.38 for predicting no change", "work of separation": "an error in a change of 1.04 J/m², against a bar of 0.45 and 0.54 for predicting no change"}}, "known_limit": "Against measurements of liquid metals on crystals with a gap, this method's works of separation did worse than predicting no change. They are those of ideal, clean faces, and can be many times the measured ones, above all on diamond, SiC and nitrides.", "warnings": ["Nothing tests how far the two crystals would react in time, or whether this interface could be grown. Other faces, endings or oxygen contents can give very different values."], "caution": "Some of these results are doubtful; see the notes after them.", "substrate": {"formula": "Bi4O7", "space_group": "P-1", "lattice_lengths_A": [6.724, 6.945, 7.801], "face": "(010)", "cells_in_the_ending": 1, "outer_planes_before_relaxing": "Bi₂, O₂ at 1.0 Å, O₂ at 1.3 Å, O₃ at 2.9 Å (the cut goes through a plane of Bi₄, and leaves it partly filled, with Bi₂)", "on_the_relaxed_bare_face": "each element's outermost atom lies at a depth of 0.0 Å for Bi and 0.8 Å for O", "hse06_gap_eV": 2.09, "r2scan_rvv10_gap_without_spin_orbit_coupling_eV": 1.45, "spin_orbit_coupling_included": true, "bare_ionisation_energy_eV": 4.87, "bare_electron_affinity_eV": 2.78}, "film": {"formula": "ZrTe", "space_group": "P-6m2", "lattice_lengths_A": [3.785, 3.785, 3.873], "face": "(11-20)", "cells_in_the_ending": 1, "outer_planes_before_relaxing": "ZrTe, ZrTe at 1.9 Å", "on_the_relaxed_bare_face": "each element's outermost atom lies at a depth of 0.0 Å for Te and 0.9 Å for Zr", "note": "The lattice lengths are the unstrained crystal's, and the bare levels the strained film's.", "bare_work_function_eV": 3.67}, "fit": "2 cells of ZrTe(11-20) on 1 of Bi₄O₇(010), with [1-100] along [100], in 52.4 Å² and 116 atoms; the film is strained by +3.0% and +0.3% in the plane and −1.2% along its normal", "values": {"electron_barrier_eV": 0.18, "hole_barrier_eV": 1.91, "work_of_separation_J_per_m2": 2.47, "shortest_distance_across_A": 1.83, "interface_dipole_eV": 0.7}, "standard_errors": {"electron_barrier_eV": 0.2, "hole_barrier_eV": 0.2, "interface_dipole_eV": 0.2}, "definitions": {"electron_barrier_eV": "The substrate's conduction edge less the Fermi level.", "hole_barrier_eV": "The Fermi level less the substrate's valence edge.", "work_of_separation_J_per_m2": "The energy to part the interface into two relaxed slabs, with the film still strained.", "shortest_distance_across_A": "The shortest distance between an atom of the substrate and one of the film.", "interface_dipole_eV": "How far joining raises the film's levels against the substrate's, from where a common vacuum level puts them.", "standard_errors": "Rough allowances for tied endings, a field in a slab, charge in r²SCAN's bands or a semimetal's gap on the k-mesh. They aren't statistical, and leave out the method's own error."}, "search": ["the learned potential PET-MAD, with D3's dispersion, relaxed 32 placings of 2 pairs of endings, and has a work of separation of 2.52 J/m² for this one", "Bi₄O₇ ends, before relaxing and in one cell of its face, in Bi₂, O₂ at 1.0 Å, O₂ at 1.3 Å, O₃ at 2.9 Å (the cut goes through a plane of Bi₄, and leaves it partly filled, with Bi₂)", "ZrTe ends, before relaxing and in one cell of its face, in ZrTe, ZrTe at 1.9 Å"], "other_endings": ["in the same DFT with Bi₄O₇ ending in another arrangement of the same planes, which ranks 0.14 J/m² behind: electron barrier 0.51 eV, hole barrier 1.58 eV, dipole +0.39 eV and work of separation 2.27 J/m², with a bare ionisation energy of 4.86 eV for Bi₄O₇ and Zr–O nearest across (its joined cell's furthest atom, of O, moved 3.31 Å; less sure, for a rearranged joined cell and the start of a reaction or of mixing)"], "bonding": "shortest distance across 1.83 Å (Zr–O, the film's atom first); contacts within 1.17 times their covalent radii and 0.7 Å of both atoms' shortest: Zr–O 3.8 per nm² at 1.83–1.87 Å", "structure": {"cell_A": [[6.724, 0.0, 0.0], [-0.148, 7.8, 0.0], [0.0, 0.0, 53.76]], "symbols": "Bi Bi O O O O O O O Bi Bi Bi Bi O O O O O O O Bi Bi Bi Bi O O O O O O O Bi Bi Bi Bi O O O O O O O Bi Bi Bi Bi O O O O O O O Bi Bi Bi Bi O O O O O O O Bi Bi Bi Bi O O O O O O O Bi Bi Bi Bi O O O O O O O Bi Bi Zr Te Zr Te Zr Te Zr Te Zr Te Zr Te Zr Te Zr Te Zr Te Zr Te Zr Te Zr Te Zr Te Zr Te", "substrate_atoms": 88, "positions_from_the_learned_potential_A": [[3.3, 3.6, 6.97], [3.48, 7.55, 7.42], [1.49, 3.56, 7.75], [1.53, 7.55, 7.83], [4.01, 5.3, 8.03], [4.08, 1.95, 8.08], [3.84, 7.51, 9.54], [6.39, 1.36, 9.75], [6.33, 5.86, 9.8], [0.89, 3.57, 9.92], [4.42, 1.68, 10.24], [4.35, 5.53, 10.19], [0.99, 7.56, 9.99], [2.36, 5.21, 10.48], [2.41, 1.96, 10.54], [5.02, 3.61, 10.69], [4.62, 1.3, 12.27], [4.54, 5.96, 12.21], [0.73, 3.4, 12.32], [0.77, 0.0, 12.56], [1.92, 5.63, 13.26], [5.54, 3.61, 13.29], [1.9, 1.75, 13.45], [5.37, 7.53, 13.48], [-0.06, 5.36, 14.18], [6.68, 1.96, 14.4], [2.71, 7.23, 14.52], [2.71, 4.07, 14.54], [2.37, 1.75, 16.01], [4.98, 3.38, 16.13], [5.03, 0.18, 16.3], [6.13, 5.58, 16.55], [2.94, 3.7, 16.6], [2.87, 7.6, 16.6], [6.48, 1.82, 16.64], [0.86, 7.23, 16.89], [0.91, 4.03, 17.07], [3.52, 5.65, 17.18], [3.17, 3.34, 18.66], [3.17, 0.18, 18.67], [5.94, 5.45, 18.8], [5.95, 2.05, 19.01], [0.37, 7.68, 19.71], [3.99, 5.66, 19.75], [0.35, 3.8, 19.9], [3.97, 1.78, 19.94], [5.12, 7.41, 20.64], [5.13, 4.0, 20.85], [1.32, 1.47, 20.98], [1.17, 6.12, 20.99], [0.82, 3.8, 22.47], [3.43, 5.43, 22.58], [3.48, 2.23, 22.76], [4.58, 7.63, 23.0], [1.4, 5.75, 23.05], [1.47, 1.85, 23.05], [4.94, 3.87, 23.1], [6.19, 1.48, 23.34], [6.09, 6.07, 23.52], [1.98, 7.7, 23.63], [1.63, 5.38, 25.11], [1.63, 2.23, 25.12], [4.39, 7.5, 25.25], [4.4, 4.1, 25.47], [5.7, 1.92, 26.16], [2.45, 7.71, 26.2], [5.53, 5.85, 26.35], [2.43, 3.83, 26.39], [3.78, 1.69, 27.36], [3.6, 6.08, 27.35], [6.58, 3.36, 27.48], [6.52, 0.29, 27.37], [5.76, 5.74, 28.8], [1.91, 7.33, 28.78], [2.53, 3.96, 29.01], [3.36, 1.92, 29.5], [-0.06, 7.61, 29.39], [0.21, 3.91, 29.48], [3.47, 5.92, 29.49], [4.92, 3.12, 30.41], [4.87, 0.21, 30.08], [0.64, 1.63, 30.4], [0.52, 6.48, 31.1], [0.16, 3.82, 32.28], [0.9, 1.5, 33.72], [0.66, 5.99, 34.02], [5.99, 1.95, 32.03], [5.98, 5.65, 32.5], [2.1, 1.76, 45.88], [3.92, 7.63, 46.79], [4.84, 1.76, 44.59], [0.27, 7.6, 44.62], [1.54, 1.75, 42.7], [3.63, 7.61, 42.72], [4.83, 1.76, 40.84], [0.22, 7.61, 40.84], [1.5, 1.76, 39.04], [3.6, 7.6, 38.98], [4.87, 1.76, 37.18], [0.28, 7.63, 37.12], [1.75, 1.71, 35.31], [3.88, 7.63, 35.06], [2.03, 5.66, 45.88], [3.99, 3.73, 46.79], [4.76, 5.66, 44.59], [0.34, 3.7, 44.62], [1.46, 5.65, 42.7], [3.7, 3.71, 42.72], [4.76, 5.66, 40.84], [0.29, 3.71, 40.84], [1.42, 5.65, 39.0], [3.67, 3.71, 38.98], [4.81, 5.66, 37.18], [0.35, 3.68, 37.07], [1.75, 5.68, 35.5], [3.92, 3.72, 35.03]], "relaxed_positions_A": [[3.3, 3.6, 6.97], [3.48, 7.55, 7.42], [1.49, 3.56, 7.75], [1.53, 7.55, 7.83], [4.01, 5.3, 8.03], [4.08, 1.95, 8.08], [3.84, 7.51, 9.54], [6.39, 1.36, 9.75], [6.33, 5.86, 9.8], [0.89, 3.57, 9.92], [4.42, 1.68, 10.24], [4.35, 5.53, 10.19], [0.99, 7.56, 9.99], [2.36, 5.21, 10.48], [2.41, 1.96, 10.54], [5.02, 3.61, 10.69], [4.62, 1.3, 12.27], [4.54, 5.96, 12.21], [0.73, 3.4, 12.32], [0.77, 0.0, 12.56], [1.92, 5.63, 13.26], [5.54, 3.61, 13.29], [1.9, 1.75, 13.45], [5.37, 7.53, 13.48], [-0.06, 5.36, 14.18], [6.68, 1.96, 14.4], [2.71, 7.23, 14.52], [2.71, 4.07, 14.54], [2.37, 1.75, 16.01], [4.98, 3.38, 16.13], [5.03, 0.18, 16.3], [6.13, 5.58, 16.55], [2.94, 3.7, 16.6], [2.87, 7.6, 16.6], [6.48, 1.82, 16.64], [0.86, 7.23, 16.89], [0.91, 4.03, 17.07], [3.52, 5.65, 17.18], [3.17, 3.34, 18.66], [3.17, 0.18, 18.67], [5.94, 5.45, 18.8], [5.95, 2.05, 19.01], [0.37, 7.68, 19.71], [3.99, 5.66, 19.75], [0.35, 3.8, 19.9], [3.97, 1.78, 19.94], [5.12, 7.41, 20.64], [5.13, 4.0, 20.85], [1.32, 1.47, 20.98], [1.17, 6.12, 20.99], [0.82, 3.8, 22.47], [3.43, 5.43, 22.58], [3.48, 2.23, 22.76], [4.58, 7.63, 23.0], [1.4, 5.75, 23.05], [1.47, 1.85, 23.05], [4.94, 3.87, 23.1], [6.19, 1.48, 23.34], [6.09, 6.07, 23.52], [1.98, 7.7, 23.63], [1.63, 5.38, 25.11], [1.63, 2.23, 25.12], [4.39, 7.5, 25.25], [4.4, 4.1, 25.47], [5.7, 1.92, 26.16], [2.45, 7.71, 26.2], [5.53, 5.85, 26.35], [2.43, 3.83, 26.39], [3.77, 1.68, 27.34], [3.59, 6.07, 27.31], [6.61, 3.33, 27.48], [6.51, 0.27, 27.31], [5.73, 5.73, 28.76], [1.91, 7.32, 28.73], [2.53, 3.96, 28.97], [3.35, 1.92, 29.5], [-0.06, 7.63, 29.38], [0.18, 3.92, 29.49], [3.45, 5.92, 29.46], [4.93, 3.11, 30.35], [4.85, 0.23, 30.06], [0.64, 1.65, 30.44], [0.51, 6.46, 31.08], [0.11, 3.84, 32.23], [0.89, 1.54, 33.68], [0.61, 5.93, 34.03], [6.0, 1.94, 32.06], [5.94, 5.67, 32.5], [2.18, 1.78, 45.87], [4.0, 7.65, 46.79], [4.92, 1.78, 44.58], [0.35, 7.62, 44.62], [1.62, 1.78, 42.7], [3.71, 7.63, 42.71], [4.92, 1.78, 40.84], [0.3, 7.63, 40.84], [1.57, 1.78, 39.0], [3.66, 7.63, 38.97], [4.91, 1.79, 37.14], [0.33, 7.65, 37.11], [1.78, 1.72, 35.26], [3.92, 7.67, 35.02], [2.11, 5.68, 45.87], [4.07, 3.75, 46.79], [4.84, 5.68, 44.58], [0.43, 3.72, 44.62], [1.54, 5.68, 42.7], [3.78, 3.73, 42.71], [4.84, 5.68, 40.84], [0.37, 3.73, 40.84], [1.49, 5.67, 38.97], [3.74, 3.72, 38.97], [4.83, 5.68, 37.16], [0.42, 3.7, 37.05], [1.8, 5.73, 35.45], [3.95, 3.73, 34.99]], "largest_force_eV_per_A": 0.056}, "notes_on_the_results": {"warnings": ["Bi₄O₇'s bare levels, and so the dipole, are those of its partly filled plane, and may be far from a real surface's. So may the line-up, where the crystals hardly bond.", "The Fermi level has reached r²SCAN's own conduction band, whose carriers hold it back, so the barriers are less sure. The edges are read just behind the relaxed atoms.", "The joined cell has rearranged, moving an atom of O in Bi₄O₇ by 3.1 Å, and another search could end elsewhere.", "The crystals have begun to react or mix, and the values include that. These atoms have lost at least half of their shortest bonds to their own crystal, and are bonded to the other: 2 O of Bi₄O₇ (from Bi to Zr)."]}, "run_times": ["structure search with the learned potential PET-MAD and D3 (116 atoms): 413 s on 16 vCPUs (Intel Xeon).", "r²SCAN+rVV10 potentials and edges of a bulk crystal in our DFT code (22 atoms): 9 s on 16 vCPUs (AMD EPYC).", "HSE06 band edges of a bulk crystal in our DFT code (22 atoms): 31 s on 60 vCPUs (AMD EPYC).", "r²SCAN+rVV10 relaxation of a slab in our DFT code, 5 runs (28 to 116 atoms): 36 to 949 s each on 16 vCPUs (AMD EPYC, Intel Xeon).", "r²SCAN+rVV10 single point of a slab in our DFT code, 5 runs (28 to 116 atoms): 23 to 292 s each on 16 vCPUs (AMD EPYC, Intel Xeon)."]}